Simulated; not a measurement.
{"property": "how strain changes a point defect's energies", "host": "monoclinic HfO2", "formula": "HfO2", "defect": "Si on a site of Hf paired with Si on a site of Hf", "symbol": "Si_Hf–Si_Hf", "method": "Plane-wave PAW DFT, in a supercell of 144 sites with one k-point away from Γ, Gaussian smearing of 0.01 eV and no symmetry, at 0 K and without vibrations, dispersion or spin–orbit coupling. Each charge starts from its own lowest site, structure and spin, which a search of many sites, rebonded shapes and random moves had found in r²SCAN and HSE06, without strain and with an older build. HSE06 relaxed the atoms to 0.005 eV/Å without strain, and to 0.01 at each strain of the series. DD-r²SCAN and r²SCAN each moved the atoms again, without strain. Each method has its own lattice and elastic constants, and its cutoff's middle is 510 eV in HSE06, 570 eV in DD-r²SCAN and 570 eV in r²SCAN. DD-r²SCAN is a dielectric-dependent global hybrid on r²SCAN, whose 22.0% of exact exchange is the inverse of r²SCAN's optical permittivity. Each relaxed cell was searched for lower electronic states, with an open shell's net spin held. A strained one starts from the unstrained structure and magnetic order, so another form may come lower under strain. Dipoles come from the stress less the perfect supercell's, averaged over the defect's own symmetry. Charged formation energies have Kumagai and Oba's correction, with r²SCAN's static permittivity and its slope in the strain. Their dipoles take the band edge's own slope, in place of the program's estimated offset.", "known_error": "Against measurements, and as a share of their mean size, HSE06 missed the volumes of 12 dopants in Si, Ge, GaAs and diamond by 20% on average, the pressure shifts of 16 levels in Si, Ge, GaAs and InP by 19%, and the traceless dipoles of 6 defects in Si and diamond by 26%, with every clear sign right. Most of those levels' shifts are largely the band's own. No other host was checked, and so no oxide or nitride.", "definitions": "Strain and stress are positive in tension. The conventional cell's a lies along x and its b in the plane of x and y, and tensors are listed as xx, yy, zz, yz, xz and xy. The elastic dipole is minus the formation energy's slope in the strain, with the atoms' chemical potentials fixed. The relaxation volume is that energy's slope in the pressure, where 1 Å³ is 6.24 meV/GPa. It's the crystal's change of volume at a fixed number of sites. An atom's listed neighbours are only its nearest, and may leave out bonds that are over about a tenth longer. A charged defect's values depend on where its electrons go, and have the Fermi level tied to the valence band's top unless they name the conduction band. Where a strain splits either edge, dipoles and slopes take its mean, while the series takes the highest valence state and the lowest conduction one. Under biaxial strain the crystal is a film on the named plane with a free face, and under uniaxial stress a bar along the named direction with free sides, both by linear elasticity. The values hold only for the printed form and its copies under the host's symmetry. Any form on an unlike site or along an unlike bond wasn't strained, though it can lie close in energy and have slopes of the other sign.", "notes": ["By the search it can also take the charge -4, at which it wasn't strained.", "All the methods share a supercell and k-point that needn't have the host's symmetry. Where an unpaired electron has nearly equal orbitals to choose from, that can pick one or turn the dipole.", "In HSE06 a first series tipped the charge +1 into a form that is 0.04 eV lower even without strain, and all its values are for that form.", "At a biaxial strain of -2% in HSE06, the charge +1 may have changed its form, as an atom moved 0.52 Å and its energy is 207 meV lower than the stresses account for.", "In HSE06 a first series tipped the charge 0 into a form that is 0.06 eV lower even without strain, and all its values are for that form.", "At a biaxial strain of -2% in HSE06, the charge 0 may have changed its form, as an atom moved 0.54 Å and its energy is 152 meV lower than the stresses account for.", "At a biaxial strain of -2% in HSE06, the charge -2 may have changed its form, as an atom moved 0.53 Å and its energy is 81 meV lower than the stresses account for."], "host_crystal": {"space_group": "P2_1/c", "a_b_c_Å": {"HSE06": [5.127, 5.174, 5.302], "DD-r²SCAN": [5.102, 5.164, 5.274], "r²SCAN": [5.113, 5.182, 5.295]}, "β_in_HSE06_degrees": 99.6, "volume_per_atom_Å3": {"HSE06": 11.56, "DD-r²SCAN": 11.42, "r²SCAN": 11.53}, "bulk_modulus_GPa": {"HSE06": 209, "DD-r²SCAN": 202, "r²SCAN": 195}, "elastic_constants_in_HSE06_GPa": {"C11": 358, "C12": 180, "C13": 107, "C15": 45, "C22": 421, "C23": 174, "C25": -9, "C33": 305, "C35": 2, "C44": 97, "C46": -11, "C55": 101, "C66": 141}, "band_gap_eV": {"HSE06": 5.72, "DD-r²SCAN": 6.59, "r²SCAN": 4.59}, "gap_under_pressure_meV_per_GPa": {"HSE06": 0.4, "DD-r²SCAN": 7.8, "r²SCAN": 5.4}, "dipole_to_add_per_unit_charge_for_the_conduction_band_in_HSE06_eV": [0.9, 1.7, -2.1, 0.0, -2.7, 0.0]}, "states": [{"charge": 1, "net_spin_μB": 1, "structure_in_HSE06": {"point_group_within_0.04_Å": "1", "in_words": "One Si has 4 O at 1.64 to 1.70 Å, and lies 0.55 Å from a site of Hf, which in the perfect crystal has 7 neighbours at a mean 2.15 Å. One Si has 4 O at 1.64 to 1.67 Å, and lies 0.57 Å from a site of Hf, which in the perfect crystal has 7 neighbours at a mean 2.15 Å. One O lies between the sites, with 1 Si at 1.66 Å and 1 Hf at 2.34 Å. A site of O, which in the perfect crystal has 4 neighbours at a mean 2.20 Å, is empty, with 2 Hf at 2.15 to 2.23 Å and 2 Si at 2.45 to 2.51 Å from its middle. The host's other largest moves are O by 0.77 Å, O by 0.36 Å and O by 0.33 Å. The largest moments, in μB, are 0.51 on O and 0.39 on O.", "nearest_atoms_Å": ["Si 0.90 1.71 -1.37", "Si 0.48 -1.32 1.27", "O -0.67 -0.62 0.28", "O 2.21 0.74 -1.17", "O 1.06 -2.63 0.48", "O 1.67 -0.20 1.44", "O -0.19 0.75 -2.16", "O 1.45 3.08 -2.12", "O 0.59 -1.82 2.86", "O 0.96 2.23 0.25", "O -1.37 -2.42 -0.55", "Hf -1.81 -0.77 -1.75", "Hf -2.33 1.38 0.89", "O -0.94 3.04 -3.22"]}, "Bader_charges_and_volumes_in_HSE06": "Si +3.28 e and 3.1 Å³; Si +3.29 e and 3.0 Å³; O -1.28 e and 13.7 Å³; the perfect host's Hf +2.77 e and 9.8 Å³; the perfect host's O -1.39 e and 12.5 Å³", "elastic_dipole_eV": {"HSE06": [-5.4, -8.8, 0.4, -0.4, -5.0, -6.8], "DD-r²SCAN": [-6.9, -10.1, -0.9, -0.9, -5.4, -6.6], "r²SCAN": [-6.4, -9.5, -0.8, -0.6, -4.9, -6.0]}, "relaxation_volume_Å3": {"HSE06": -1.7, "DD-r²SCAN": -2.0, "r²SCAN": -2.1}, "relaxation_volume_with_the_Fermi_level_at_the_conduction_band_Å3": {"HSE06": -1.6, "DD-r²SCAN": -0.8, "r²SCAN": -1.2}, "slopes_of_the_formation_energy": {"meV_per_%_of_biaxial_strain": {"(0 0 1)": {"HSE06": 129, "DD-r²SCAN": 146, "r²SCAN": 136}}, "meV_per_%_of_strain_under_uniaxial_stress": {"[1 0 0]": {"HSE06": -3, "DD-r²SCAN": 0, "r²SCAN": 1}}}}, {"charge": 0, "net_spin_μB": 0, "structure_in_HSE06": {"point_group_within_0.1_Å": "1", "in_words": "One Si has 4 O at 1.64 to 1.71 Å, and lies 0.54 Å from a site of Hf, which in the perfect crystal has 7 neighbours at a mean 2.15 Å. One Si has 4 O at 1.65 to 1.71 Å, and lies 0.49 Å from a site of Hf, which in the perfect crystal has 7 neighbours at a mean 2.15 Å. The host's other largest moves are O by 0.76 Å, O by 0.73 Å, O by 0.42 Å and O by 0.35 Å.", "nearest_atoms_Å": ["Si 0.24 1.46 -1.30", "Si -0.24 -1.45 1.30", "O 1.55 0.48 -1.08", "O -0.83 0.50 -2.14", "O -1.33 -0.62 0.38", "O 1.02 -0.42 1.53", "O 0.80 2.82 -2.05", "O 0.37 -2.79 0.54", "O -0.10 -2.03 2.91", "O 0.34 2.00 0.31", "O -2.05 -2.83 -0.56"]}, "Bader_charges_and_volumes_in_HSE06": "Si +3.28 e and 3.1 Å³; Si +3.28 e and 3.1 Å³", "elastic_dipole_eV": {"HSE06": [-5.9, -14.4, -1.4, 1.8, -6.2, -1.8], "DD-r²SCAN": [-5.9, -15.6, -0.4, 1.6, -6.7, -1.7], "r²SCAN": [-5.2, -14.6, -0.3, 1.5, -6.2, -1.6]}, "relaxation_volume_Å3": {"HSE06": -2.9, "DD-r²SCAN": -1.4, "r²SCAN": -1.5}, "slopes_of_the_formation_energy": {"meV_per_%_of_biaxial_strain": {"(0 0 1)": {"HSE06": 169, "DD-r²SCAN": 192, "r²SCAN": 174}}, "meV_per_%_of_strain_under_uniaxial_stress": {"[1 0 0]": {"HSE06": -27, "DD-r²SCAN": -39, "r²SCAN": -38}}}}, {"charge": -2, "net_spin_μB": 0, "structure_in_HSE06": {"point_group_within_0.1_Å": "1", "in_words": "One Si has 4 O at 1.65 to 1.72 Å, and lies 0.50 Å from a site of Hf, which in the perfect crystal has 7 neighbours at a mean 2.15 Å. One Si has 3 O at 1.76 to 1.80 Å, and lies 0.46 Å from a site of Hf, which in the perfect crystal has 7 neighbours at a mean 2.15 Å. The host's other largest moves are O by 0.78 Å, O by 0.44 Å, O by 0.35 Å and O by 0.34 Å.", "nearest_atoms_Å": ["Si -0.18 1.53 1.21", "Si 0.18 -1.53 -1.21", "O -1.29 0.72 0.29", "O 1.08 0.49 1.44", "O 0.43 2.88 0.46", "O -0.04 2.10 2.82", "O 1.61 -0.50 -1.12", "O 0.94 -2.88 -2.08", "O 0.58 -2.18 0.42", "O -2.01 -2.75 -0.19", "O -2.00 2.90 -0.68"]}, "Bader_charges_and_volumes_in_HSE06": "Si +3.27 e and 3.1 Å³; Si +1.83 e and 11.5 Å³", "elastic_dipole_eV": {"HSE06": [9.1, -4.0, 6.5, -7.6, -2.4, -8.3], "DD-r²SCAN": [10.5, -4.5, 10.6, -8.0, -3.0, -8.3], "r²SCAN": [9.8, -4.2, 9.2, -7.4, -2.5, -8.0]}, "relaxation_volume_Å3": {"HSE06": 5.1, "DD-r²SCAN": 8.4, "r²SCAN": 7.5}, "relaxation_volume_with_the_Fermi_level_at_the_conduction_band_Å3": {"HSE06": 5.0, "DD-r²SCAN": 5.9, "r²SCAN": 5.8}, "slopes_of_the_formation_energy": {"meV_per_%_of_biaxial_strain": {"(0 0 1)": {"HSE06": 1, "DD-r²SCAN": 32, "r²SCAN": 24}}, "meV_per_%_of_strain_under_uniaxial_stress": {"[1 0 0]": {"HSE06": -109, "DD-r²SCAN": -131, "r²SCAN": -119}}}}], "levels": [{"transition": "(+1/0)", "above_the_valence_band_eV": {"HSE06": 0.9, "DD-r²SCAN": 1.32, "r²SCAN": 0.25}, "growth_of_its_distance_from_the_valence_band_meV_per_GPa": {"HSE06": -7, "DD-r²SCAN": 4, "r²SCAN": 4}, "growth_of_its_distance_from_the_conduction_band_meV_per_GPa": {"HSE06": 8, "DD-r²SCAN": 4, "r²SCAN": 2}}, {"transition": "(0/-2)", "above_the_valence_band_eV": {"HSE06": 4.83, "DD-r²SCAN": 5.43, "r²SCAN": 4.09}, "growth_of_its_distance_from_the_valence_band_meV_per_GPa": {"HSE06": 25, "DD-r²SCAN": 31, "r²SCAN": 28}, "growth_of_its_distance_from_the_conduction_band_meV_per_GPa": {"HSE06": -25, "DD-r²SCAN": -23, "r²SCAN": -23}}], "agreement_of_the_methods": "Each of the defect's volumes and slopes has 3 methods. Of the 14 that aren't close to zero, they differ on the sign of 1 (the shift of (+1/0) from the valence band), and their range is a median 25% of the largest size. They differ on the order of the charges' volumes.", "series_in_HSE06": {"hydrostatic_pressure": {"volume_change_%": [-1.5, 0.0, 1.5], "pressure_GPa": [3.05, 0.0, -3.16], "band_gap_eV": [5.732, 5.718, 5.723], "charge_+1": {"change_in_formation_energy_meV": [-51, 0, 4], "the_same_at_the_conduction_band_meV": [-37, 0, 9], "mean_distance_from_Si_to_its_4_nearest_O_Å": [1.66, 1.659, 1.659]}, "charge_0": {"change_in_formation_energy_meV": [-57, 0, 47], "mean_distance_from_Si_to_its_4_nearest_O_Å": [1.669, 1.668, 1.668]}, "charge_-2": {"change_in_formation_energy_meV": [113, 0, -86], "mean_distance_from_Si_to_its_4_nearest_O_Å": [1.669, 1.669, 1.669], "mean_distance_from_Si_to_its_3_nearest_O_Å": [1.778, 1.781, 1.784]}, "(+1/0)_above_the_valence_band_eV": [0.894, 0.9, 0.943], "(0/-2)_above_the_valence_band_eV": [4.916, 4.831, 4.764]}, "biaxial_strain_on_(0 0 1)": {"strain_%": [-2.0, -1.0, 0.0, 1.0, 2.0], "stress_GPa": [-8.91, -4.41, 0.0, 4.24, 8.28], "volume_change_per_unit_strain": 1.08, "band_gap_eV": [5.882, 5.782, 5.718, 5.67, 5.63], "rise_of_the_valence_top_beyond_its_mean_slope_meV": [-37, -8, 0, -7, -28], "charge_+1": {"change_in_formation_energy_meV": [-788, -188, 0, 69, 24], "the_same_at_the_conduction_band_meV": [-625, -124, 0, 20, -64], "mean_distance_from_Si_to_its_4_nearest_O_Å": [1.704, 1.66, 1.659, 1.659, 1.659]}, "charge_0": {"change_in_formation_energy_meV": [-737, -214, 0, 121, 137], "mean_distance_from_Si_to_its_4_nearest_O_Å": [1.715, 1.669, 1.668, 1.668, 1.668]}, "charge_-2": {"change_in_formation_energy_meV": [-238, -34, 0, -24, -112], "mean_distance_from_Si_to_its_4_nearest_O_Å": [1.761, 1.669, 1.669, 1.67, 1.67], "mean_distance_from_Si_to_its_3_nearest_O_Å": [1.769, 1.775, 1.781, 1.785, 1.789]}, "(+1/0)_above_the_valence_band_eV": [0.952, 0.874, 0.9, 0.953, 1.012], "(0/-2)_above_the_valence_band_eV": [5.08, 4.921, 4.831, 4.758, 4.706]}, "uniaxial_stress_along_[1 0 0]": {"strain_%": [-1.0, 0.0, 1.0], "stress_GPa": [-2.48, 0.0, 2.59], "volume_change_per_unit_strain": 0.49, "band_gap_eV": [5.737, 5.718, 5.7], "charge_+1": {"change_in_formation_energy_meV": [-5, 0, -17], "the_same_at_the_conduction_band_meV": [14, 0, -36], "mean_distance_from_Si_to_its_4_nearest_O_Å": [1.66, 1.659, 1.657]}, "charge_0": {"change_in_formation_energy_meV": [22, 0, -34], "mean_distance_from_Si_to_its_4_nearest_O_Å": [1.67, 1.668, 1.667]}, "charge_-2": {"change_in_formation_energy_meV": [100, 0, -114], "mean_distance_from_Si_to_its_4_nearest_O_Å": [1.671, 1.669, 1.668], "mean_distance_from_Si_to_its_3_nearest_O_Å": [1.78, 1.781, 1.781]}, "(+1/0)_above_the_valence_band_eV": [0.927, 0.9, 0.884], "(0/-2)_above_the_valence_band_eV": [4.87, 4.831, 4.791]}}, "run_times": ["HSE06 relaxation and search for lower states of the perfect supercell, in the DFT code (144 atoms): 42 s on one H200.", "HSE06 relaxation and search for lower states, in the DFT code, 8 runs (144 atoms): 42 to 65 s each on one H100.", "HSE06 relaxations and searches for lower states under strain of the perfect supercell, in the DFT code, 2 runs (144 atoms): 76 to 92 s each on one H200.", "HSE06 relaxations and searches for lower states under strain of the perfect supercell, in the DFT code (144 atoms): 138 s on one H100.", "HSE06 relaxations and searches for lower states under strain, in the DFT code, 5 runs (144 atoms): 272 to 424 s each on one H100.", "DD-r²SCAN relaxation and search for lower states of the perfect supercell, in the DFT code (144 atoms): 56 s on one H200.", "DD-r²SCAN relaxation and search for lower states, in the DFT code, 3 runs (144 atoms): 62 to 87 s each on one H100.", "r²SCAN relaxation and search for lower states of the perfect supercell, in the DFT code (144 atoms): 178 s on 16 vCPUs (AMD EPYC).", "r²SCAN relaxation and search for lower states, in the DFT code, 3 runs (144 atoms): 198 to 775 s each on 16 vCPUs (AMD EPYC, Intel Xeon)."]}